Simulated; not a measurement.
{"material": "F-43m InP(110) on P-4m2 AlInP₂(100) [zincblende (110)]", "family": "junctions of semiconductors and insulators", "design": {"substrate": "AlInP2", "film": "InP", "fit": 1}, "method": "One abrupt interface between two stoichiometric slabs in vacuum, at 0 K, with the film strained to the substrate. Indices are on the axes of each space group's standard setting. Each crystal was relaxed beforehand in r²SCAN+rVV10 in VASP. The learned potential PET-MAD ranked its faces and endings, and with D3 chose the arrangement, and but for magnetic metals and some other magnets set the film's thinning and inner displacements and each slab's far face, which DFT holds as they are. r²SCAN+rVV10 in our DFT code (PAW, 480 eV, dipole correction) relaxed up to 6 Å on each side of the interface, and the same atoms of each slab alone, for up to three pairs of endings. The values are those of the pair with the highest work of separation less the cost of its two cuts, which is the potential's less what the bare slabs gain in DFT. Band edges are those of the unstrained bulk crystals in HSE06, plus any spin–orbit shift from r²SCAN in VASP, lined up by the atoms' potentials in each slab's middle, and followed to the interface along any field there.", "check_against_measurements": {"summary": "The valence offsets were compared with published measurements on 103 pairs, whatever face was measured, and the conduction offsets on 40, many of them derived from measured gaps. They were 0.91 and 0.93 eV off (root mean square). Half of the valence offsets were within 0.38 eV, but 19 missed by over 1 eV, and the worst by 3.9 eV. Sorted afterwards, those with a face that is said to be made neutral by a partly filled plane, or with a warning of a field, did no better than predicting no change, and those with a gap of over 6 eV were about 1.2 eV off. The work and the dipole are unchecked. About a fifth of the library was added after this comparison: most of its magnets, ordered alloys and semimetals, every crystal of over 24 atoms, and those with Pr, Nd or a noble gas.", "properties": {"valence offset": {"bar": "missed, with a mean error in a change of 0.92 eV, against a bar of 0.35 and 1.76 for predicting no change", "least_change_taken_as_resolved": "0.95 eV"}, "conduction offset": {"bar": "missed, with a mean error in a change of 0.70 eV, against a bar of 0.35 and 1.42 for predicting no change", "least_change_taken_as_resolved": "0.95 eV"}}}, "known_limit": "Our DFT code often warns that a k-mesh, which is shifted off Γ, lacks the crystal's symmetry. For 107 bulk crystals with that warning, the HSE06 gaps were within 0.1 eV of VASP's. Its effect on the slabs is untested.", "warnings": ["Under this face, AlInP₂'s ordered cell has planes with unlike shares of In and Al, where a random alloy's are alike. So its bare levels and the values belong to this ordering and ending, and needn't be the alloy's.", "AlInP₂ is a small ordered cell, which stands for a crystal whose mixed atoms are usually disordered. Its gap and band edges may differ from a random one's by a few tenths of an eV.", "Nothing tests how far the two crystals would react in time, or whether this interface could be grown. Other faces, endings or oxygen contents can give very different values."], "substrate": {"formula": "AlInP2", "space_group": "P-4m2", "lattice_lengths_A": [4.0, 4.0, 5.688], "face": "(100)", "cells_in_the_ending": 1, "outer_planes_before_relaxing": "AlP, InP at 2.0 Å", "on_the_relaxed_bare_face": "each element's outermost atom lies at a depth of 0.0 Å for P, 0.7 Å for Al and 2.1 Å for In", "hse06_gap_eV": 2.19, "r2scan_rvv10_gap_without_spin_orbit_coupling_eV": 1.84, "spin_orbit_coupling_included": true, "bare_ionisation_energy_eV": 5.96, "bare_electron_affinity_eV": 3.77}, "film": {"formula": "InP", "space_group": "F-43m", "lattice_lengths_A": [5.886, 5.886, 5.886], "face": "(110)", "cells_in_the_ending": 1, "outer_planes_before_relaxing": "InP, InP at 2.1 Å", "on_the_relaxed_bare_face": "each element's outermost atom lies at a depth of 0.0 Å for P and 0.7 Å for In", "note": "The lattice lengths are the unstrained crystal's, and the bare levels the strained film's.", "hse06_gap_eV": 1.38, "r2scan_rvv10_gap_without_spin_orbit_coupling_eV": 1.06, "spin_orbit_coupling_included": true, "bare_ionisation_energy_eV": 5.51, "bare_electron_affinity_eV": 4.13}, "fit": "1 cell of InP(110) on 1 of AlInP₂(100), with [1-10] along [010], in 22.7 Å² and 42 atoms; the film is strained by −3.4% and −3.9% in the plane and +2.9% along its normal", "values": {"valence_offset_eV": 0.26, "conduction_offset_eV": -0.54, "work_of_separation_J_per_m2": 2.0, "shortest_distance_across_A": 2.36, "interface_dipole_eV": -0.18, "alignment": "straddling (type I), with the lower conduction edge in InP and the higher valence edge in InP"}, "standard_errors": {}, "definitions": {"valence_offset_eV": "The film's valence edge less the substrate's.", "conduction_offset_eV": "The film's conduction edge less the substrate's.", "work_of_separation_J_per_m2": "The energy to part the interface into two relaxed slabs, with the film still strained.", "shortest_distance_across_A": "The shortest distance between an atom of the substrate and one of the film.", "interface_dipole_eV": "How far joining raises the film's levels against the substrate's, from where a common vacuum level puts them."}, "search": ["the learned potential PET-MAD, with D3's dispersion, relaxed 32 placings of 2 pairs of endings, and has a work of separation of 1.97 J/m² for this one", "AlInP₂ ends, before relaxing and in one cell of its face, in AlP, InP at 2.0 Å", "InP ends, before relaxing and in one cell of its face, in InP, InP at 2.1 Å", "AlInP₂'s indices are on its ordered cell's axes, and its (100) is the (110) face of its parent zincblende"], "other_endings": ["in the same DFT with AlInP₂ ending in InP, AlP at 2.0 Å, which ranks 0.25 J/m² behind: valence offset +0.30 eV, conduction offset −0.51 eV, dipole +0.03 eV and work of separation 1.75 J/m², with a bare ionisation energy of 5.78 eV for AlInP₂ and P–In nearest across (its joined cell's furthest atom, of P, moved 0.09 Å)"], "bonding": "shortest distance across 2.36 Å (P–Al, the film's atom first); contacts within 1.17 times their covalent radii and 0.7 Å of both atoms' shortest: P–Al 4.4 per nm² at 2.36 Å, In–P 4.4 per nm² at 2.53 Å", "structure": {"cell_A": [[4.0, 0.0, 0.0], [0.0, 5.688, 0.0], [0.0, 0.0, 56.0]], "symbols": "In P Al P In P Al P In P Al P In P Al P In P Al P In P In P In P In P In P In P In P In P In P In P In P", "substrate_atoms": 20, "positions_from_the_learned_potential_A": [[3.99, 5.27, 7.7], [1.99, 3.94, 7.12], [2.0, 2.82, 9.2], [4.0, 1.53, 9.25], [0.0, 5.67, 11.29], [2.0, 4.11, 11.25], [2.0, 2.84, 13.26], [0.0, 1.55, 13.26], [0.0, 0.0, 15.26], [2.0, 4.14, 15.26], [2.0, 2.84, 17.26], [0.0, 1.55, 17.26], [0.0, 0.0, 19.26], [2.0, 4.14, 19.26], [2.0, 2.84, 21.25], [4.0, 1.55, 21.26], [3.99, 0.0, 23.27], [1.99, 4.14, 23.24], [1.99, 2.84, 25.22], [3.99, 1.56, 25.27], [3.98, 5.26, 48.2], [1.98, 3.97, 48.88], [1.99, 2.83, 46.57], [3.99, 1.33, 46.45], [3.98, 5.65, 44.31], [1.98, 4.15, 44.37], [1.98, 2.83, 42.21], [3.98, 1.34, 42.21], [3.98, 5.68, 40.07], [1.98, 4.18, 40.07], [1.98, 2.83, 37.92], [3.98, 1.34, 37.92], [3.98, 5.68, 35.78], [1.98, 4.18, 35.78], [1.98, 2.83, 33.64], [3.98, 1.34, 33.64], [3.99, 5.67, 31.52], [1.98, 4.17, 31.49], [1.99, 2.84, 29.34], [3.99, 1.34, 29.39], [3.99, 5.68, 27.26], [1.99, 4.17, 27.17]], "relaxed_positions_A": [[3.99, 5.27, 7.7], [1.99, 3.94, 7.12], [2.0, 2.82, 9.2], [4.0, 1.53, 9.25], [0.0, 5.67, 11.29], [2.0, 4.11, 11.25], [2.0, 2.84, 13.26], [0.0, 1.55, 13.26], [0.0, 0.0, 15.26], [2.0, 4.14, 15.26], [2.0, 2.84, 17.26], [0.0, 1.55, 17.26], [0.0, 0.0, 19.26], [2.0, 4.14, 19.26], [2.0, 2.84, 21.25], [4.0, 1.55, 21.26], [3.99, 0.0, 23.27], [1.99, 4.14, 23.24], [1.99, 2.84, 25.22], [3.99, 1.56, 25.27], [3.98, 5.26, 48.2], [1.98, 3.97, 48.88], [1.99, 2.83, 46.57], [3.99, 1.33, 46.45], [3.98, 5.65, 44.31], [1.98, 4.15, 44.37], [1.98, 2.83, 42.21], [3.98, 1.34, 42.21], [3.98, 5.68, 40.07], [1.98, 4.18, 40.07], [1.98, 2.83, 37.92], [3.98, 1.34, 37.92], [3.98, 5.68, 35.78], [1.98, 4.18, 35.78], [1.98, 2.83, 33.64], [3.98, 1.34, 33.64], [3.99, 5.67, 31.52], [1.98, 4.17, 31.49], [1.99, 2.84, 29.34], [3.99, 1.34, 29.39], [3.99, 5.68, 27.26], [1.99, 4.17, 27.17]], "largest_force_eV_per_A": 0.074}, "run_times": ["structure search with the learned potential PET-MAD and D3 (42 atoms): 120 s on 16 vCPUs (AMD EPYC).", "r²SCAN+rVV10 potentials and edges of a bulk crystal in our DFT code, 2 runs (2 to 4 atoms): 5 to 13 s each on 16 vCPUs (AMD EPYC, Intel Xeon).", "HSE06 band edges of a bulk crystal in our DFT code, 2 runs (2 to 4 atoms): 7 to 19 s each on 16 vCPUs (AMD EPYC, Intel Xeon).", "r²SCAN+rVV10 relaxation of a slab in our DFT code, 5 runs (20 to 42 atoms): 21 to 67 s each on 16 vCPUs (AMD EPYC, Intel Xeon).", "r²SCAN+rVV10 single point of a slab in our DFT code, 5 runs (20 to 42 atoms): 7 to 33 s each on 16 vCPUs (AMD EPYC)."]}